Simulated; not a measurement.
{"formula": "La2NiGa6", "space_group": "Fm-3m", "property": "plasma frequency and Fermi velocity", "method": {"name": "r²SCAN", "program": "The DFT code and BoltzTraP2 26.3.1", "known_error": "In our tests on 28 metals, its plasma frequencies missed the measured ones by 13% in the median and were mostly too high, most of all in the magnets Fe and FeSn, at 1.7 and 2.6 times the measured."}, "notes": ["BoltzTraP2 interpolated the bands from 286 irreducible k-points. The sums over the Fermi surface are at 300 K, without spin–orbit coupling. The plasma frequency is Drude's, unscreened. All electrons are taken to have one mean free path λ, which isn't calculated. Correlations that make electrons heavier are left out."], "structure": {"cell": {"a": 8.909}, "sites": [["La", "8c", 0.25, 0.25, 0.25], ["Ni", "4a", 0, 0, 0], ["Ga", "24e", 0.2812, 0, 0]], "relaxed_in": "r²SCAN", "starting_structure": "a guess, made by putting other elements into a known structure and scaling its cell"}, "values": {"plasma_frequency_eV": 3.97, "rms_fermi_velocity_1e5_m_per_s": 5.94, "resistivity_times_mean_free_path_1e-16_ohm_m2": 20.0}, "ground_state": {"method": "r²SCAN", "program": "dft", "energy_above_hull_meV_per_atom": 75, "magnetic_order": "none"}, "notes_on_the_results": {"notes": ["On their own k-mesh, these sums have 0.34 states per eV and atom at the Fermi level."]}, "run_times": {"this_property": ["r²SCAN single point with band energies, 3 runs (9 atoms, 7×7×7 k-mesh): from 10 s (bands at 22 k-points) to 19 s (bands at 120 k-points) on 4 vCPUs (AMD EPYC), summing to 42 s.", "r²SCAN single point with band energies, 4 runs (9 atoms, 7×7×7 k-mesh): from 10 s (bands at 286 k-points) to 17 s (bands at 320 k-points) on 16 vCPUs (AMD EPYC), summing to 57 s.", "BoltzTraP2, band interpolation and Boltzmann transport, 4 runs (9 atoms): from 5 s (3 bands, 22 irreducible k-points) to 7 s (4 bands, 286 irreducible k-points) on 4 vCPUs (AMD EPYC), summing to 24 s.", "Together these used 20 vCPU-minutes."]}}